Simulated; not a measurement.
{"property": "how strain changes a point defect's energies", "host": "β-Si3N4", "formula": "Si3N4", "defect": "S on a site of N", "symbol": "S_N", "method": "Plane-wave PAW DFT, in a supercell of 168 sites with one k-point away from Γ, Gaussian smearing of 0.01 eV and no symmetry, at 0 K and without vibrations, dispersion or spin–orbit coupling. Each charge starts from its own lowest site, structure and spin, which a search of many sites, rebonded shapes and random moves had found in r²SCAN and HSE06, without strain. HSE06 relaxed the atoms to 0.005 eV/Å without strain, and to 0.01 at each strain of the series. DD-r²SCAN and r²SCAN each moved the atoms again, without strain. Each method has its own lattice and elastic constants, and its cutoff's middle is 510 eV in HSE06, 570 eV in DD-r²SCAN and 570 eV in r²SCAN. DD-r²SCAN is a dielectric-dependent global hybrid on r²SCAN, whose 24.8% of exact exchange is the inverse of r²SCAN's optical permittivity. Each relaxed cell was searched for lower electronic states. A strained one starts from the unstrained structure and magnetic order, so another form may come lower under strain. Dipoles come from the stress less the perfect supercell's, averaged over the defect's own symmetry. Charged formation energies have Kumagai and Oba's correction, with r²SCAN's static permittivity and its slope in the strain. Their dipoles take the band edge's own slope, in place of the program's estimated offset.", "known_error": "Against measurements, and as a share of their mean size, HSE06 missed the volumes of 12 dopants in Si, Ge, GaAs and diamond by 20% on average, the pressure shifts of 16 levels in Si, Ge, GaAs and InP by 19%, and the traceless dipoles of 6 defects in Si and diamond by 26%, with every clear sign right. Most of those levels' shifts are largely the band's own. No other host was checked, and so no oxide or nitride.", "definitions": "Strain and stress are positive in tension. The conventional cell's a lies along x and its b in the plane of x and y, and tensors are listed as xx, yy, zz, yz, xz and xy. The elastic dipole is minus the formation energy's slope in the strain, with the atoms' chemical potentials fixed. The relaxation volume is that energy's slope in the pressure, where 1 Å³ is 6.24 meV/GPa. It's the crystal's change of volume at a fixed number of sites. An atom's listed neighbours are only its nearest, and may leave out bonds that are over about a tenth longer. A charged defect's values depend on where its electrons go, and have the Fermi level tied to the valence band's top unless they name the conduction band. Where a strain splits either edge, dipoles and slopes take its mean, while the series takes the highest valence state and the lowest conduction one. Under biaxial strain the crystal is a film on the named plane with a free face, and under uniaxial stress a bar along the named direction with free sides, both by linear elasticity. Slopes are for the printed orientation under each equivalent plane or direction. The series takes at each sign the one that lowers the energy most, as if the defect could turn. Each charge is oriented and turned by itself, so the difference of two charges' printed slopes needn't be a level's. The values hold only for the printed form and its copies under the host's symmetry. Any form on an unlike site or along an unlike bond wasn't strained, though it can lie close in energy and have slopes of the other sign.", "notes": ["At the charge -1: The search had doubts of its own about this state, such as a rearranged host or a poor fit to a point charge."], "host_crystal": {"space_group": "P6_3/m", "a_b_c_Å": {"HSE06": [7.598, 7.598, 2.903], "DD-r²SCAN": [7.566, 7.566, 2.892], "r²SCAN": [7.605, 7.605, 2.906]}, "volume_per_atom_Å3": {"HSE06": 10.36, "DD-r²SCAN": 10.24, "r²SCAN": 10.4}, "bulk_modulus_GPa": {"HSE06": 257, "DD-r²SCAN": 269, "r²SCAN": 254}, "elastic_constants_in_HSE06_GPa": {"C11": 439, "C12": 199, "C13": 116, "C33": 571, "C44": 109, "C66": 120}, "band_gap_eV": {"HSE06": 5.78, "DD-r²SCAN": 7.01, "r²SCAN": 4.99}, "gap_under_pressure_meV_per_GPa": {"HSE06": 13.8, "DD-r²SCAN": 14.1, "r²SCAN": 14.4}, "dipole_to_add_per_unit_charge_for_the_conduction_band_in_HSE06_eV": [-4.3, -4.3, 21.1, 0.0, 0.0, 0.0]}, "states": [{"charge": 1, "net_spin_μB": 0, "structure_in_HSE06": {"point_group_within_0.1_Å": "-6", "in_words": "One S has 3 Si at 2.10 Å, and lies on a site of N, which in the perfect crystal has 3 neighbours at a mean 1.73 Å. The host's other largest moves are Si by 0.37 Å, Si by 0.37 Å and Si by 0.37 Å.", "nearest_atoms_Å": ["S 0.00 0.00 0.00", "Si -0.23 -2.08 0.00", "Si -1.69 1.24 0.00", "Si 1.92 0.85 0.00"]}, "Bader_charges_and_volumes_in_HSE06": "S -1.59 e and 20.1 Å³; the perfect host's N -2.39 e and 15.7 Å³; the perfect host's Si +3.19 e and 3.2 Å³", "elastic_dipole_eV": {"HSE06": [22.5, 22.5, 9.9, 0.0, 0.0, 0.0], "DD-r²SCAN": [23.4, 23.4, 10.3, 0.0, 0.0, 0.0], "r²SCAN": [22.3, 22.3, 10.0, 0.0, 0.0, 0.0]}, "relaxation_volume_Å3": {"HSE06": 11.6, "DD-r²SCAN": 11.5, "r²SCAN": 11.7}, "relaxation_volume_with_the_Fermi_level_at_the_conduction_band_Å3": {"HSE06": 13.8, "DD-r²SCAN": 13.8, "r²SCAN": 14.0}, "slopes_of_the_formation_energy": {"meV_per_%_of_biaxial_strain": {"(0 0 1)": {"HSE06": -409, "DD-r²SCAN": -427, "r²SCAN": -407}}, "meV_per_%_of_strain_under_uniaxial_stress": {"[1 0 0], [1 1 0], [0 1 0]": {"HSE06": -118, "DD-r²SCAN": -123, "r²SCAN": -118}}}}, {"charge": -1, "net_spin_μB": 0, "structure_in_HSE06": {"point_group_within_0.1_Å": "m", "in_words": "One S has 2 Si at 2.04 to 2.05 Å, and lies 0.24 Å from a site of N, which in the perfect crystal has 3 neighbours at a mean 1.73 Å. One Si lies between the sites, with 3 N at 1.83 to 1.89 Å. A site of Si, which in the perfect crystal has 4 neighbours at a mean 1.73 Å, is empty, with 1 S at 1.49 Å and 3 N at 1.82 to 1.85 Å from its middle.", "nearest_atoms_Å": ["Si -1.35 0.78 0.00", "S 1.27 -0.83 0.00", "N -0.19 1.10 -1.46", "N -0.19 1.10 1.46", "N -1.42 -1.05 0.00", "Si 3.22 -0.23 0.00", "Si 1.25 -2.88 0.00"]}, "Bader_charges_and_volumes_in_HSE06": "S -1.48 e and 20.8 Å³; Si +1.68 e and 12.9 Å³", "elastic_dipole_eV": {"HSE06": [15.9, 24.0, 6.7, 0.0, 0.0, 3.2], "DD-r²SCAN": [17.0, 25.6, 6.9, 0.0, 0.0, 3.4], "r²SCAN": [16.5, 24.8, 6.9, 0.0, 0.0, 3.2]}, "relaxation_volume_Å3": {"HSE06": 9.9, "DD-r²SCAN": 10.1, "r²SCAN": 10.3}, "relaxation_volume_with_the_Fermi_level_at_the_conduction_band_Å3": {"HSE06": 7.7, "DD-r²SCAN": 7.8, "r²SCAN": 8.0}, "slopes_of_the_formation_energy": {"meV_per_%_of_biaxial_strain": {"(0 0 1)": {"HSE06": -372, "DD-r²SCAN": -398, "r²SCAN": -386}}, "meV_per_%_of_strain_under_uniaxial_stress": {"[1 0 0]": {"HSE06": -50, "DD-r²SCAN": -54, "r²SCAN": -52}, "[1 1 0]": {"HSE06": -175, "DD-r²SCAN": -187, "r²SCAN": -181}, "[0 1 0]": {"HSE06": -96, "DD-r²SCAN": -103, "r²SCAN": -102}}}}, {"charge": -3, "net_spin_μB": 0, "structure_in_HSE06": {"point_group_within_0.1_Å": "m", "in_words": "One S lies between the sites, with 2 Si at 2.21 to 2.27 Å and 1 N at 2.63 Å. A site of N, which in the perfect crystal has 3 neighbours at a mean 1.73 Å, is empty, with 1 Si at 1.16 Å and 2 Si at 1.70 to 1.71 Å from its middle. The host's other largest moves are Si by 0.61 Å.", "nearest_atoms_Å": ["S 0.53 -0.98 0.00", "Si -1.36 0.17 0.00", "Si 0.11 1.42 -1.52", "Si 0.11 1.41 1.52", "Si 2.44 0.25 0.00", "N 3.12 -1.42 0.00"]}, "Bader_charges_and_volumes_in_HSE06": "S -1.41 e and 21.7 Å³", "elastic_dipole_eV": {"HSE06": [-9.6, -1.8, 23.6, 0.0, 0.0, -2.4], "DD-r²SCAN": [-9.2, -0.8, 24.6, 0.0, 0.0, -2.5], "r²SCAN": [-8.1, 0.1, 24.0, 0.0, 0.0, -2.4]}, "relaxation_volume_Å3": {"HSE06": 2.1, "DD-r²SCAN": 2.5, "r²SCAN": 2.9}, "relaxation_volume_with_the_Fermi_level_at_the_conduction_band_Å3": {"HSE06": -4.6, "DD-r²SCAN": -4.3, "r²SCAN": -4.0}, "slopes_of_the_formation_energy": {"meV_per_%_of_biaxial_strain": {"(0 0 1)": {"HSE06": 211, "DD-r²SCAN": 199, "r²SCAN": 175}}, "meV_per_%_of_strain_under_uniaxial_stress": {"[1 0 0]": {"HSE06": 116, "DD-r²SCAN": 117, "r²SCAN": 108}, "[1 1 0]": {"HSE06": 62, "DD-r²SCAN": 58, "r²SCAN": 52}, "[0 1 0]": {"HSE06": 4, "DD-r²SCAN": -4, "r²SCAN": -8}}}}], "levels": [{"transition": "(+1/-1)", "above_the_valence_band_eV": {"HSE06": 3.91, "DD-r²SCAN": 4.54, "r²SCAN": 3.28}, "growth_of_its_distance_from_the_valence_band_meV_per_GPa": {"HSE06": -5, "DD-r²SCAN": -5, "r²SCAN": -4}, "growth_of_its_distance_from_the_conduction_band_meV_per_GPa": {"HSE06": 19, "DD-r²SCAN": 19, "r²SCAN": 19}}, {"transition": "(-1/-3)", "notes": ["These charges' lowest forms are different centres, on unlike sites. So this level and its shifts hold only if the defect can move from one to the other."], "above_the_valence_band_eV": {"HSE06": 4.69, "DD-r²SCAN": 5.35, "r²SCAN": 4.06}, "growth_of_its_distance_from_the_valence_band_meV_per_GPa": {"HSE06": -24, "DD-r²SCAN": -24, "r²SCAN": -23}, "growth_of_its_distance_from_the_conduction_band_meV_per_GPa": {"HSE06": 38, "DD-r²SCAN": 38, "r²SCAN": 38}}], "agreement_of_the_methods": "Each of the defect's volumes and slopes has 3 methods. Of the 20 that aren't close to zero, they differ on the sign of 1 (the uniaxial slope for the charge -3 on [0 1 0]), and their range is a median 6% of the largest size. They agree on the order of the charges' volumes.", "series_in_HSE06": {"hydrostatic_pressure": {"volume_change_%": [-1.5, 0.0, 1.5], "pressure_GPa": [3.96, 0.0, -3.74], "band_gap_eV": [5.837, 5.784, 5.731], "charge_+1": {"change_in_formation_energy_meV": [281, 0, -276], "the_same_at_the_conduction_band_meV": [335, 0, -329], "mean_distance_from_S_to_its_3_nearest_Si_Å": [2.086, 2.096, 2.106]}, "charge_-1": {"change_in_formation_energy_meV": [233, 0, -240], "mean_distance_from_S_to_its_2_nearest_Si_Å": [2.038, 2.045, 2.053]}, "charge_-3": {"change_in_formation_energy_meV": [38, 0, -57], "mean_distance_from_S_to_its_2_nearest_Si_Å": [2.238, 2.24, 2.241]}, "(+1/-1)_above_the_valence_band_eV": [3.885, 3.909, 3.927], "(-1/-3)_between_different_centres_above_the_valence_band_eV": [4.588, 4.685, 4.777]}, "biaxial_strain_on_(0 0 1)": {"strain_%": [-2.0, -1.0, 0.0, 1.0, 2.0], "stress_GPa": [-12.24, -6.02, 0.0, 5.8, 11.34], "volume_change_per_unit_strain": 1.59, "band_gap_eV": [5.433, 5.61, 5.784, 5.918, 5.763], "rise_of_the_valence_top_beyond_its_mean_slope_meV": [2, 1, 0, 1, 4], "charge_+1": {"change_in_formation_energy_meV": [812, 408, 0, -409, -814], "the_same_at_the_conduction_band_meV": [461, 234, 0, -275, -835], "mean_distance_from_S_to_its_3_nearest_Si_Å": [2.068, 2.081, 2.096, 2.112, 2.129]}, "charge_-1": {"change_in_formation_energy_meV": [692, 358, 0, -380, -782], "mean_distance_from_S_to_its_2_nearest_Si_Å": [2.023, 2.034, 2.045, 2.057, 2.069]}, "charge_-3": {"change_in_formation_energy_meV": [-478, -227, 0, 197, 353], "mean_distance_from_S_to_its_2_nearest_Si_Å": [2.228, 2.235, 2.24, 2.242, 2.238]}, "(+1/-1)_above_the_valence_band_eV": [3.849, 3.884, 3.909, 3.923, 3.925], "(-1/-3)_between_different_centres_above_the_valence_band_eV": [4.1, 4.393, 4.685, 4.974, 5.253]}, "uniaxial_stress_along_[1 0 0]_unless_another_is_named": {"strain_%": [-1.0, 0.0, 1.0], "stress_GPa": [-3.38, 0.0, 3.43], "volume_change_per_unit_strain": 0.46, "band_gap_eV": [5.732, 5.784, 5.831], "charge_+1": {"change_in_formation_energy_meV": [118, 0, -118], "the_same_at_the_conduction_band_meV": [66, 0, -70], "mean_distance_from_S_to_its_3_nearest_Si_Å": [2.092, 2.096, 2.101]}, "charge_-1": {"direction": ["[1 0 0]", null, "[1 1 0]"], "change_in_formation_energy_meV": [45, 0, -173], "mean_distance_from_S_to_its_2_nearest_Si_Å": [2.042, 2.045, 2.05]}, "charge_-3": {"direction": ["[1 0 0]", null, "[0 1 0]"], "change_in_formation_energy_meV": [-125, 0, -4], "mean_distance_from_S_to_its_2_nearest_Si_Å": [2.225, 2.24, 2.23]}, "(+1/-1)_above_the_valence_band_eV": [3.872, 3.909, 3.881], "(-1/-3)_between_different_centres_above_the_valence_band_eV": [4.601, 4.685, 4.769]}}, "run_times": ["HSE06 relaxation and search for lower states of the perfect supercell, in the DFT code (168 atoms): 25 s on one H200.", "HSE06 relaxation and search for lower states, in the DFT code, 3 runs (168 atoms): 24 to 26 s each on one H100.", "HSE06 relaxations and searches for lower states under strain of the perfect supercell, in the DFT code, 4 runs (168 atoms): 36 to 72 s each on one H200.", "HSE06 relaxations and searches for lower states under strain, in the DFT code, 3 runs (168 atoms): 141 to 151 s each on one H100.", "HSE06 relaxations and searches for lower states under strain of the perfect supercell, in the DFT code (168 atoms): 38 s on one H100.", "DD-r²SCAN relaxation and search for lower states of the perfect supercell, in the DFT code (168 atoms): 33 s on one H100.", "DD-r²SCAN relaxation and search for lower states, in the DFT code, 3 runs (168 atoms): 32 to 41 s each on one H100.", "r²SCAN relaxation and search for lower states of the perfect supercell, in the DFT code (168 atoms): 95 s on 8 vCPUs (AMD EPYC).", "r²SCAN relaxation and search for lower states, in the DFT code, 3 runs (168 atoms): 70 to 230 s each on 8 vCPUs (AMD EPYC, Intel Xeon)."]}